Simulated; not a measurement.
{"material": "P4/mmm FePt(100) on R3m Sb₂TeSe₂(0001)", "family": "metals on semiconductors and insulators", "design": {"substrate": "Sb2TeSe2", "film": "FePt", "fit": 1}, "method": "One abrupt interface between two stoichiometric slabs in vacuum, at 0 K, with the film strained to the substrate. Indices are on the axes of each space group's standard setting. Each crystal was relaxed beforehand in r²SCAN+rVV10 in VASP. The learned potential PET-MAD ranked its faces and endings, and with D3 chose the arrangement, and but for magnetic metals and some other magnets set the film's thinning and inner displacements and each slab's far face, which DFT holds as they are. r²SCAN+rVV10 in our DFT code (PAW, 480 eV, dipole correction) relaxed up to 6 Å on each side of the interface, and the same atoms of each slab alone, for up to three pairs of endings. The values are those of the pair with the highest work of separation less the cost of its two cuts, which is the potential's less what the bare slabs gain in DFT. Band edges are those of the unstrained bulk crystals in HSE06, plus any spin–orbit shift, lined up by the atoms' potentials in each slab's middle, and followed to the interface along any field there. The spin–orbit shifts of Sb₂TeSe₂ are HSE06's own, on that build. They're how far the whole zone's edges move, against the mean potential, when the coupling is turned on. A bare slab's levels follow its field only until a band edge reaches the Fermi level, but the dipole follows it all the way, as the joined cell's levels do.", "check_against_measurements": {"summary": "The barriers were compared with published measurements on 249 pairs, whatever face was measured and with a pair's two barriers related by its measured gap, and were 0.45 eV off for electrons and 0.53 for holes (root mean square), with the largest misses on wide gaps. Their differences between two substrates under one metal beat predicting none, though for electrons only narrowly without the gaps of over 5 eV, but those between two metals on one substrate didn't: they were 0.44 eV off against 0.38, though 70% of those measured at 0.2 eV or more had the right sign. The works were compared with those of 62 pairs, mostly from liquid drops on ceramics or glass and then raised by 28% (the median by which the solid metals' calculated surface energies exceed their liquids' measured surface tensions), and were 0.76 J/m² too high on average, most of all on nitrides, SiC and diamond, and their differences were worse than predicting none (1.04 against 0.54 J/m²). The dipole is unchecked. Where two metals' barriers were calculated to differ by 0.65 eV or more, the measured difference was typically a third of that, so a ranking of metals is the calculation's, and may not hold in real contacts. The 25 electron barriers that were calculated at 0.6 eV or less, with 1.5 eV or more for holes, were 0.5 eV too low on average. About a fifth of the library was added after this comparison: most of its magnets, ordered alloys and semimetals, every crystal of over 24 atoms, and those with Pr, Nd or a noble gas. Eleven electron barriers with those metals, seven of them Cr's, were then 0.77 eV off, or 0.43 without Cr on BN, which was 2.2 eV too low. Three more were stopped unfinished.", "properties": {"electron barrier": {"bar": "missed, with an error in a change of substrate of 0.63 eV, against a bar of 0.40 and 1.31 for predicting no change", "least_change_taken_as_resolved": "0.65 eV"}, "hole barrier": {"bar": "missed, with an error in a change of substrate of 0.80 eV, against a bar of 0.40 and 1.71 for predicting no change", "least_change_taken_as_resolved": "0.8 eV"}}, "failed": {"a barrier's change between two metals on one substrate": "an error of 0.44 eV, against a bar of 0.40 and 0.38 for predicting no change", "work of separation": "an error in a change of 1.04 J/m², against a bar of 0.45 and 0.54 for predicting no change"}}, "known_limit": "Against measurements of liquid metals on crystals with a gap, this method's works of separation did worse than predicting no change. They are those of ideal, clean faces, and can be many times the measured ones, above all on diamond, SiC and nitrides. Our DFT code often warns that a k-mesh, which is shifted off Γ, lacks the crystal's symmetry. For 107 bulk crystals with that warning, the HSE06 gaps were within 0.1 eV of VASP's. Its effect on the slabs is untested.", "warnings": ["Nothing tests how far the two crystals would react in time, or whether this interface could be grown. Other faces, endings or oxygen contents can give very different values."], "caution": "Some of these results are doubtful; see the notes after them.", "substrate": {"formula": "Sb2TeSe2", "space_group": "R3m", "lattice_lengths_A": [4.113, 4.113, 29.757], "face": "(0001)", "cells_in_the_ending": 1, "outer_planes_before_relaxing": "Te, Sb at 1.8 Å", "on_the_relaxed_bare_face": "each element's outermost atom lies at a depth of 0.0 Å for Te, 1.8 Å for Sb and 3.6 Å for Se", "hse06_gap_eV": 0.33, "r2scan_rvv10_gap_without_spin_orbit_coupling_eV": 0.57, "spin_orbit_coupling_included": true, "bare_ionisation_energy_eV": null, "bare_electron_affinity_eV": null}, "film": {"formula": "FePt", "space_group": "P4/mmm", "lattice_lengths_A": [2.727, 2.727, 3.709], "face": "(100)", "cells_in_the_ending": 1, "outer_planes_before_relaxing": "Pt, Fe at 1.4 Å, Pt at 2.7 Å", "on_the_relaxed_bare_face": "each element's outermost atom lies at a depth of 0.0 Å for Pt and 1.3 Å for Fe", "note": "The lattice lengths are the unstrained crystal's, and the bare levels the strained film's.", "bare_work_function_eV": 4.94}, "fit": "6 cells of FePt(100) on 4 of Sb₂TeSe₂(0001), with [001] along [10-10], in 58.6 Å² and 120 atoms; the film is strained by +0.5% and −4.0% in the plane and +1.9% along its normal", "values": {"electron_barrier_eV": null, "hole_barrier_eV": null, "work_of_separation_J_per_m2": 1.72, "shortest_distance_across_A": 2.67, "interface_dipole_eV": null}, "standard_errors": {"electron_barrier_eV": null, "hole_barrier_eV": null, "interface_dipole_eV": null}, "definitions": {"electron_barrier_eV": "The substrate's conduction edge less the Fermi level.", "hole_barrier_eV": "The Fermi level less the substrate's valence edge.", "work_of_separation_J_per_m2": "The energy to part the interface into two relaxed slabs, with the film still strained.", "shortest_distance_across_A": "The shortest distance between an atom of the substrate and one of the film.", "interface_dipole_eV": "How far joining raises the film's levels against the substrate's, from where a common vacuum level puts them.", "standard_errors": "Rough allowances for tied endings, a field in a slab, charge in r²SCAN's bands or a semimetal's gap on the k-mesh. They aren't statistical, and leave out the method's own error."}, "search": ["the learned potential PET-MAD, with D3's dispersion, relaxed 32 placings of 2 pairs of endings, and has a work of separation of 1.54 J/m² for this one", "Sb₂TeSe₂ ends, before relaxing and in one cell of its face, in Te, Sb at 1.8 Å", "FePt ends, before relaxing and in one cell of its face, in Pt, Fe at 1.4 Å, Pt at 2.7 Å", "FePt's (100) is (110) on the fcc-like axes that are often used for it", "the potential has no spin, and was given Cr in place of Fe", "in the search, ferromagnetic FePt kept its bulk's structure throughout"], "other_endings": null, "bonding": "shortest distance across 2.67 Å (Pt–Te, the film's atom first); contacts within 1.17 times their covalent radii and 0.7 Å of both atoms' shortest: Pt–Te 17.1 per nm² at 2.67–2.90 Å, Fe–Te 1.7 per nm² at 3.14 Å", "structure": {"cell_A": [[0.0, 7.125, 0.0], [-8.227, 0.0, 0.0], [0.0, 0.0, 56.0]], "symbols": "Se Sb Se Sb Te Se Sb Se Sb Te Se Sb Se Sb Te Se Sb Se Sb Te Se Sb Se Sb Te Se Sb Se Sb Te Se Sb Se Sb Te Se Sb Se Sb Te Se Sb Se Sb Te Se Sb Se Sb Te Se Sb Se Sb Te Se Sb Se Sb Te Fe Pt Fe Pt Fe Pt Fe Pt Fe Pt Fe Pt Fe Pt Fe Pt Fe Pt Fe Pt Fe Pt Fe Pt Fe Pt Fe Pt Fe Pt Fe Pt Fe Pt Fe Pt Fe Pt Fe Pt Fe Pt Fe Pt Fe Pt Fe Pt Fe Pt Fe Pt Fe Pt Fe Pt Fe Pt Fe Pt", "substrate_atoms": 60, "positions_from_the_learned_potential_A": [[-4.11, 2.37, 7.31], [-2.05, 3.56, 8.81], [-2.05, 1.19, 10.64], [-4.11, 2.37, 12.49], [-4.11, 0.0, 14.26], [-2.06, 1.19, 17.25], [-4.11, 2.37, 18.75], [-4.11, 0.0, 20.56], [-2.06, 1.19, 22.41], [-4.11, 2.37, 24.18], [-4.11, 0.0, 27.17], [-2.06, 1.19, 28.67], [-4.14, 2.36, 30.46], [-0.02, 0.08, 32.29], [-2.06, 1.24, 34.29], [-6.17, 5.94, 7.31], [-4.11, 7.12, 8.81], [-4.11, 4.75, 10.64], [-6.17, 5.94, 12.49], [-6.17, 3.56, 14.26], [-4.11, 4.75, 17.25], [-6.17, 5.94, 18.75], [-6.17, 3.56, 20.56], [-4.11, 4.75, 22.41], [-6.17, 5.94, 24.18], [-6.17, 3.56, 27.17], [-4.11, 4.75, 28.67], [-6.21, 5.95, 30.49], [-2.14, 3.66, 32.38], [-4.14, 4.81, 34.33], [-8.22, 2.37, 7.31], [-6.17, 3.56, 8.81], [-6.16, 1.19, 10.64], [-8.23, 2.37, 12.49], [-8.23, 0.0, 14.26], [-6.17, 1.19, 17.25], [-0.0, 2.37, 18.75], [-8.23, 0.0, 20.56], [-6.17, 1.19, 22.41], [-8.23, 2.37, 24.18], [-8.23, 0.0, 27.17], [-6.17, 1.19, 28.67], [-8.21, 2.4, 30.51], [-4.07, 0.09, 32.37], [-6.14, 1.19, 34.16], [-2.05, 5.94, 7.31], [-8.22, 7.12, 8.81], [-8.22, 4.75, 10.64], [-2.06, 5.94, 12.49], [-2.06, 3.56, 14.26], [-8.23, 4.75, 17.25], [-2.06, 5.94, 18.75], [-2.06, 3.56, 20.56], [-8.23, 4.75, 22.41], [-2.06, 5.94, 24.18], [-2.06, 3.56, 27.17], [-0.0, 4.75, 28.67], [-2.03, 5.93, 30.46], [-6.15, 3.65, 32.3], [-0.04, 4.75, 34.15], [-4.41, 4.75, 48.69], [-5.79, 6.53, 47.3], [-4.41, 4.75, 45.91], [-5.79, 6.53, 44.52], [-4.41, 4.75, 43.13], [-5.79, 6.53, 41.74], [-4.41, 4.75, 40.35], [-5.79, 6.53, 38.96], [-4.41, 4.75, 37.57], [-5.79, 6.53, 36.18], [-4.41, 1.19, 48.69], [-5.79, 2.97, 47.3], [-4.41, 1.19, 45.91], [-5.79, 2.97, 44.52], [-4.41, 1.19, 43.13], [-5.79, 2.97, 41.74], [-4.41, 1.19, 40.35], [-5.79, 2.97, 38.96], [-4.41, 1.19, 37.57], [-5.79, 2.97, 36.18], [-7.16, 4.75, 48.69], [-0.3, 6.53, 47.3], [-7.16, 4.75, 45.91], [-0.3, 6.53, 44.52], [-7.16, 4.75, 43.13], [-0.3, 6.53, 41.74], [-7.16, 4.75, 40.35], [-0.3, 6.53, 38.96], [-7.16, 4.75, 37.57], [-0.3, 6.53, 36.18], [-7.16, 1.19, 48.69], [-0.3, 2.97, 47.3], [-7.16, 1.19, 45.91], [-0.3, 2.97, 44.52], [-7.16, 1.19, 43.13], [-0.3, 2.97, 41.74], [-7.16, 1.19, 40.35], [-0.3, 2.97, 38.96], [-7.16, 1.19, 37.57], [-0.3, 2.97, 36.18], [-1.67, 4.75, 48.69], [-3.04, 6.53, 47.3], [-1.67, 4.75, 45.91], [-3.04, 6.53, 44.52], [-1.67, 4.75, 43.13], [-3.04, 6.53, 41.74], [-1.67, 4.75, 40.35], [-3.04, 6.53, 38.96], [-1.67, 4.75, 37.57], [-3.04, 6.53, 36.18], [-1.67, 1.19, 48.69], [-3.04, 2.97, 47.3], [-1.67, 1.19, 45.91], [-3.04, 2.97, 44.52], [-1.67, 1.19, 43.13], [-3.04, 2.97, 41.74], [-1.67, 1.19, 40.35], [-3.04, 2.97, 38.96], [-1.67, 1.19, 37.57], [-3.04, 2.97, 36.18]], "relaxed_positions_A": [[-4.11, 2.37, 7.31], [-2.05, 3.56, 8.81], [-2.05, 1.19, 10.64], [-4.11, 2.37, 12.49], [-4.11, 0.0, 14.26], [-2.06, 1.19, 17.25], [-4.11, 2.37, 18.75], [-4.11, 0.0, 20.56], [-2.06, 1.19, 22.41], [-4.11, 2.37, 24.18], [-4.11, 0.0, 27.17], [-2.06, 1.19, 28.67], [-4.14, 2.35, 30.46], [-0.03, 0.1, 32.25], [-2.03, 1.27, 34.33], [-6.17, 5.94, 7.31], [-4.11, 7.12, 8.81], [-4.11, 4.75, 10.64], [-6.17, 5.94, 12.49], [-6.17, 3.56, 14.26], [-4.11, 4.75, 17.25], [-6.17, 5.94, 18.75], [-6.17, 3.56, 20.56], [-4.11, 4.75, 22.41], [-6.17, 5.94, 24.18], [-6.17, 3.56, 27.17], [-4.11, 4.75, 28.67], [-6.19, 5.96, 30.53], [-2.2, 3.68, 32.44], [-4.24, 4.84, 34.46], [-8.22, 2.37, 7.31], [-6.17, 3.56, 8.81], [-6.16, 1.19, 10.64], [-8.23, 2.37, 12.49], [-8.23, 0.0, 14.26], [-6.17, 1.19, 17.25], [0.0, 2.37, 18.75], [-8.23, 0.0, 20.56], [-6.17, 1.19, 22.41], [-8.23, 2.37, 24.18], [-8.23, 0.0, 27.17], [-6.17, 1.19, 28.67], [-8.24, 2.43, 30.6], [-4.06, 0.12, 32.45], [-6.16, 1.23, 34.18], [-2.05, 5.94, 7.31], [-8.22, 7.12, 8.81], [-8.22, 4.75, 10.64], [-2.06, 5.94, 12.49], [-2.06, 3.56, 14.26], [-8.23, 4.75, 17.25], [-2.06, 5.94, 18.75], [-2.06, 3.56, 20.56], [-8.23, 4.75, 22.41], [-2.06, 5.94, 24.18], [-2.06, 3.56, 27.17], [0.0, 4.75, 28.67], [-2.03, 5.94, 30.46], [-6.12, 3.63, 32.26], [-0.03, 4.77, 34.07], [-4.34, 4.8, 48.7], [-5.71, 6.58, 47.31], [-4.34, 4.8, 45.92], [-5.71, 6.58, 44.54], [-4.34, 4.8, 43.15], [-5.71, 6.58, 41.76], [-4.35, 4.8, 40.27], [-5.71, 6.75, 38.97], [-4.36, 4.8, 37.74], [-5.72, 6.54, 36.22], [-4.34, 1.24, 48.7], [-5.71, 3.02, 47.31], [-4.34, 1.24, 45.92], [-5.71, 3.02, 44.54], [-4.34, 1.24, 43.15], [-5.71, 3.02, 41.76], [-4.34, 1.24, 40.5], [-5.71, 2.85, 38.97], [-4.32, 1.24, 37.39], [-5.71, 3.04, 36.2], [-7.08, 4.8, 48.7], [-0.23, 6.58, 47.31], [-7.08, 4.8, 45.92], [-0.23, 6.58, 44.54], [-7.08, 4.8, 43.15], [-0.23, 6.58, 41.76], [-7.04, 4.8, 40.3], [-0.22, 6.63, 38.98], [-6.98, 4.79, 37.75], [-0.23, 6.34, 36.24], [-7.08, 1.24, 48.7], [-0.23, 3.02, 47.31], [-7.08, 1.24, 45.92], [-0.23, 3.02, 44.54], [-7.08, 1.24, 43.15], [-0.23, 3.02, 41.76], [-7.13, 1.24, 40.45], [-0.22, 2.96, 38.99], [-7.22, 1.23, 37.4], [-0.22, 3.24, 36.26], [-1.6, 4.8, 48.7], [-2.97, 6.58, 47.31], [-1.6, 4.8, 45.92], [-2.97, 6.58, 44.54], [-1.6, 4.8, 43.15], [-2.97, 6.58, 41.76], [-1.63, 4.8, 40.31], [-2.97, 6.74, 38.98], [-1.68, 4.8, 37.77], [-2.95, 6.51, 36.23], [-1.6, 1.24, 48.7], [-2.97, 3.02, 47.31], [-1.6, 1.24, 45.92], [-2.97, 3.02, 44.54], [-1.6, 1.24, 43.15], [-2.97, 3.02, 41.76], [-1.55, 1.24, 40.45], [-2.97, 2.86, 38.98], [-1.46, 1.24, 37.43], [-2.96, 3.1, 36.22]], "largest_force_eV_per_A": 0.074}, "notes_on_the_results": {"warnings": ["The slab of Sb₂TeSe₂ carries a field. The values are less sure for that.", "In the slab of Sb₂TeSe₂, the elements' potentials have shifted from the bulk's by amounts that differ by 0.32 eV, and their mean places its edges.", "Alone, the slab of Sb₂TeSe₂ has states deep in its gap, as a face that isn't fully reconstructed does. Its bare levels, the dipole and the work may therefore be far from a real surface's, and so may the line-up where the crystals hardly bond.", "Spin–orbit coupling may close or invert Sb₂TeSe₂'s gap, so its edges may be out by a few tenths of an eV.", "The comparison with measurements had no search of the whole zone, and took every spin–orbit shift from r²SCAN, so it doesn't test how the edges of Sb₂TeSe₂ are found here."], "why_null": "Values of bare_ionisation_energy_eV, bare_electron_affinity_eV, electron_barrier_eV, hole_barrier_eV, interface_dipole_eV and other_endings that aren't known to be sound are left out."}, "run_times": ["structure search with the learned potential PET-MAD and D3 (120 atoms): 326 s on 16 vCPUs (AMD EPYC).", "r²SCAN+rVV10 potentials and edges of a bulk crystal in our DFT code (5 atoms): 6 s on 16 vCPUs (AMD EPYC).", "HSE06 band edges of a bulk crystal in our DFT code (5 atoms): 21 s on 16 vCPUs (Intel Xeon).", "r²SCAN+rVV10 relaxation of a slab in our DFT code, 6 runs (60 to 120 atoms): 90 to 3,854 s each on 16 vCPUs (AMD EPYC, Intel Xeon).", "r²SCAN+rVV10 single point of a slab in our DFT code, 2 runs (120 atoms): 626 to 659 s each on 60 vCPUs (Intel Xeon).", "r²SCAN+rVV10 single point of a slab in our DFT code, 3 runs (60 atoms): 114 to 225 s each on 16 vCPUs (AMD EPYC, Intel Xeon).", "HSE06 band edges of Sb₂TeSe₂, at listed points and over the zone, in our DFT code (5 atoms): 22 s on 16 vCPUs (Intel Xeon).", "HSE06 band edges of Sb₂TeSe₂ over the zone, without and with spin–orbit coupling, each started from r²SCAN, in our DFT code (5 atoms): 251 s on 16 vCPUs (Intel Xeon)."]}